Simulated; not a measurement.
{"property": "ideal tensile strength", "host": "GaN", "host_structure": "wurtzite", "load": "tension along [0 0 0 1]", "guest": "B on 1 of 8 Ga sites", "cell": "Ga7BN8", "series": ["The ideal strength of wurtzite GaN in tension along [0 0 0 1], with a guest on 1 of 8 Ga sites", "The ideal strength of wurtzite GaN in tension along [0 0 0 1], by its share of B on Ga sites"], "definition": "The crystal is stretched along [0 0 0 1], which is z, with its atoms and the other five stresses relaxed. The x axis is along [2 -1 -1 0]. The guests form an ordered, neutral superlattice, whether or not so much would dissolve. Its planes of guests can set the peak, so a random solution's strength may be quite different. The ideal strength is the first peak of the true stress against the engineering strain, along a path that keeps the cell's periodicity and the symmetry that the load leaves. It is an upper bound for a crystal with no defects, and real ones usually fail far below it.", "method": "r²SCAN, PBEsol and RPBE each relaxed the crystal and followed its own path, in VASP 6.6.1 (a patched build), in a cell of 16 atoms with 576 k-points and Gaussian smearing of 0.1 eV. All values are from plane waves to 600 eV and the PAW datasets Ga_h, B_GW and N_GW_new. Stresses were corrected for the basis's Pulay stress. An optimiser of ours relaxed whatever the load's symmetry leaves free, until what was left should change the stress by about 1% or 0.02 GPa, though a point, even the peak, can be some 6% high where the crystal is about to give way. The highest point was then nudged, within that symmetry, and relaxed again more tightly. A fall of under 2% or 0.1 GPa isn't counted as a peak. The peak is the highest calculated point, so its strain can be off by half a step, and its stress can be about 2% low. HSE06 is a single point at r²SCAN's peak, on 27 k-points. Its stress is the slope of its energy along that path, with r²SCAN's change to the finer mesh added, so it only estimates its own peak. The runs had no spin. With no load, the cell was also relaxed from a shake, which found nothing over 0.015 eV lower. It was then relaxed with each unlike bond of the guest pulled open by 1 Å, which found nothing over 0.01 eV lower. The pure host's path, on its own usual k-mesh, was tested near its highest stress, and further back if it was unstable there. The test took the phonons by finite displacements (Phonopy), at the 8 wavevectors of a supercell of 32 atoms with 81 k-points, and long waves in every direction from the elastic constants under that stress. It misses instabilities at other wavevectors, and any that has healed by that strain. Wavevectors are in the conventional cell's reciprocal vectors. Gaps are those on the k-mesh. There is no spin–orbit coupling, zero-point motion or temperature.", "known_errors": "Values of this sort haven't been checked against measurements. In a sample of cases, a finer k-mesh with less smearing moved most peaks by under 1%, but several metals' by up to 7%. Where a curve pauses, the mesh can also decide whether that pause counts as the first peak, and so change the value severalfold. Single points in a second code, our DFT code, on the same structures gave most peak stresses within 2%, and all over 1 GPa within 6%. Where PBEsol's peak was estimated in the same way as HSE06's, as a test, it missed that functional's own by 1% at the median, but by over 10% in a few cases. ", "peak_stress_GPa": {"r2SCAN": 26.0, "PBEsol": 28.1, "RPBE": 21.4, "HSE06": 27.7}, "agreement": "The methods span 6.7 GPa, or 26% of their mean size.", "strain_at_the_peak_percent": {"r2SCAN": 8.1, "PBEsol": 9.4, "RPBE": 8.1}, "how_the_path_ends": {"r2SCAN": "The stress passes through a smooth peak. Followed on to a strain of 18.8%, it didn't climb clearly higher.", "PBEsol": "The stress passes through a smooth peak.", "RPBE": "The stress falls steeply or the crystal gives way between the peak and a strain of 8.4%. Followed on to a strain of 18.4%, it didn't climb clearly higher."}, "earlier_instability": "Whether a distortion that the path forbids sets in earlier wasn't tested. In r²SCAN, in the pure host, no tested phonon or long wave is clearly unstable at a strain of 12.5%, where the stress is 99% of its highest.", "pure_host_peak_stress_on_the_same_k_points_GPa": {"r2SCAN": 34.6, "PBEsol": 33.5, "RPBE": 26.1}, "change_from_the_pure_host_percent": {"r2SCAN": -24.8, "PBEsol": -16.3, "RPBE": -18.2}, "agreement_on_the_change": "The methods agree on the sign. They span 8.5 percentage points, or 43% of their mean size.", "unstrained_crystal": {"space_group": "P3m1 (156)", "conventional_cell_to_which_the_indices_refer_as_a_mean_over_the_supercell": {"r2SCAN": {"a_ang": 3.115, "c_ang": 5.055, "gamma": 120.0}, "PBEsol": {"a_ang": 3.111, "c_ang": 5.054, "gamma": 120.0}, "RPBE": {"a_ang": 3.168, "c_ang": 5.139, "gamma": 120.0}}, "volume_that_the_guest_adds_good_to_about_1_r2SCAN_ang3": -12.8, "structure_r2SCAN": {"cell_ang": [[0.0, 0.0, 5.055], [6.23, 0.0, 0.0], [-3.115, 5.395, 0.0]], "atoms_ang": ["Ga 1.497 0.934 2.520", "N 0.000 1.798 1.617", "N 1.363 1.012 4.487", "Ga -1.557 4.496 0.006", "Ga 0.000 3.527 2.520", "N -1.543 4.504 1.938", "N 0.000 3.372 4.487", "Ga 3.115 1.798 0.006", "Ga 4.733 0.934 2.520", "N 3.115 1.781 1.938", "N 4.867 1.012 4.487", "Ga 1.557 4.496 0.006", "Ga 3.115 3.597 2.535", "N 1.543 4.504 1.938", "N 3.115 3.597 4.448", "B 0.000 1.798 0.015"]}}, "path_r2SCAN": {"columns": ["strain_percent", "stress_GPa", "energy_meV_per_atom", "volume_change_percent", "strain_along_x_percent", "strain_along_y_percent", "the_B–N_bond_that_stretches_most_ang", "gap_eV"], "rows": ["0.0 | -0.01 | 0.0 | 0.0 | 0.0 | 0.0 | 1.603 | 2.53", "1.0 | 3.85 | 1.2 | 0.6 | -0.2 | -0.2 | 1.618 | 2.46", "2.5 | 9.66 | 7.8 | 1.6 | -0.4 | -0.4 | 1.645 | 2.33", "5.0 | 18.5 | 30.8 | 3.3 | -0.8 | -0.8 | 1.7 | 2.08", "6.2 | 22.1 | 47.3 | 4.2 | -1.0 | -1.0 | 1.757 | 1.95", "7.5 | 25.2 | 66.5 | 5.1 | -1.1 | -1.1 | 1.818 | 1.82", "8.1 | 26.0 | 76.7 | 5.6 | -1.2 | -1.2 | 1.894 | 1.76", "8.4 | 25.5 | 81.9 | 5.8 | -1.2 | -1.2 | 1.971 | 1.75", "8.8 | 24.2 | 87.1 | 6.1 | -1.2 | -1.2 | 2.086 | 1.75", "10.0 | 20.6 | 103.8 | 7.1 | -1.3 | -1.3 | 2.456 | 1.72"]}, "path_PBEsol_strain_percent_and_stress_GPa": "0.0 -0.01; 1.0 3.75; 2.5 9.28; 5.0 17.9; 6.2 21.7; 7.5 25.1; 8.8 27.7; 9.4 28.1; 9.7 27.2; 10.0 22.6", "path_RPBE_strain_percent_and_stress_GPa": "0.0 -0.01; 1.0 3.34; 2.5 8.28; 5.0 15.7; 6.2 18.7; 7.5 21.2; 8.1 21.4; 8.4 18.1", "at_the_highest_stress_r2SCAN": {"space_group": "P3m1 (156)", "stresses_xx_yy_zz_yz_xz_xy_GPa_tension_positive": [0.0, 0.0, 26.0, 0.0, 0.0, 0.0], "bonds_in_the_cell_with_their_lengths_unstrained_and_here_ang": ["1 B–N: 1.60 to 1.89", "3 Ga–N: 1.97 to 2.12", "3 Ga–N: 1.93 to 2.01", "1 Ga–N: 1.91 to 1.98", "3 Ga–N: 1.90 to 1.92", "6 Ga–N: 2.00 to 2.02", "3 Ga–N: 1.91 to 1.92", "6 Ga–N: 1.92 to 1.93", "3 Ga–N: 1.95 to 1.95", "3 B–N: 1.68 to 1.64"], "structure": {"cell_ang": [[0.0, 0.0, 5.465], [6.156, 0.0, 0.0], [-3.078, 5.331, 0.0]], "atoms_ang": ["Ga 1.482 0.921 2.730", "N 0.000 1.777 1.788", "N 1.352 0.996 4.844", "Ga -1.548 4.438 0.055", "Ga 0.000 3.489 2.730", "N -1.535 4.445 2.067", "N 0.000 3.339 4.844", "Ga 3.078 1.787 0.055", "Ga 4.674 0.921 2.730", "N 3.078 1.772 2.067", "N 4.804 0.996 4.844", "Ga 1.548 4.438 0.055", "Ga 3.078 3.554 2.794", "N 1.535 4.445 2.067", "N 3.078 3.554 4.779", "B 0.000 1.777 -0.105"]}}, "gaps_there_on_HSE06's_mesh_eV": {"HSE06": 2.61, "r2SCAN": 1.76}, "run_times": ["r²SCAN relaxation of the crystal, in VASP, 2 runs (4 atoms): 76 to 266 s each on 16 vCPUs (AMD EPYC).", "r²SCAN relaxations of the crystal with its guest, in VASP (16 atoms): 1,779 s on 32 vCPUs (AMD EPYC).", "r²SCAN relaxation of the crystal, in VASP, 2 runs (16 atoms): 1,844 to 4,809 s each on 32 vCPUs (AMD EPYC).", "r²SCAN relaxations along the path, in VASP, 8 runs (16 atoms): 899 to 2,293 s each on 32 vCPUs (AMD EPYC, Intel Xeon).", "r²SCAN relaxations along the path, in VASP, 2 runs (4 atoms): 985 to 1,068 s each on 16 vCPUs (AMD EPYC).", "r²SCAN phonons and stiffness of the unstrained crystal, in VASP (32 atoms): 2,977 s on 32 vCPUs (AMD EPYC).", "r²SCAN phonons and stiffness of the strained crystal, in VASP (32 atoms): 2,369 s on 32 vCPUs (Intel Xeon).", "HSE06 single point at the peak, in VASP (16 atoms): 915 s on 32 vCPUs (Intel Xeon).", "r²SCAN single point at the peak, in VASP (16 atoms): 55 s on 32 vCPUs (AMD EPYC).", "PBEsol relaxation of the crystal, in VASP (16 atoms): 181 s on 32 vCPUs (AMD EPYC).", "PBEsol relaxations along the path, in VASP (16 atoms): 1,370 s on 32 vCPUs (AMD EPYC).", "PBEsol relaxation of the crystal, in VASP (4 atoms): 56 s on 16 vCPUs (Intel Xeon).", "PBEsol relaxations along the path, in VASP (4 atoms): 428 s on 16 vCPUs (AMD EPYC).", "RPBE relaxation of the crystal, in VASP (16 atoms): 246 s on 32 vCPUs (Intel Xeon).", "RPBE relaxations along the path, in VASP, 6 runs (16 atoms): 313 to 1,309 s each on 32 vCPUs (AMD EPYC, Intel Xeon).", "RPBE relaxation of the crystal, in VASP (4 atoms): 56 s on 16 vCPUs (AMD EPYC).", "RPBE relaxations along the path, in VASP (4 atoms): 393 s on 16 vCPUs (AMD EPYC)."]}